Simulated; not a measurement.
{"formula": "CuRuF7", "space_group": "Imma", "property": "phonon spectrum", "method": {"name": "harmonic phonons by finite displacements in r²SCAN", "program": "The DFT code for the forces and phonopy 4.13 for the interpolation, with our own scripts for the force constants and sums", "known_error": "In our tests of r²SCAN on magnetic insulators, mostly with a U, the highest optical frequency at Γ, without any longitudinal shift, was typically 1% from the measured one and at worst 35% (17 crystals), and the entropy, which lacks the spins' part, up to 22% too low (4)."}, "notes": ["The force constants are from frozen waves at 6 distinct wavevectors, on a superlattice that is at least 13 Å across.", "Its magnetic state has less symmetry than its space group, as has any distortion that comes with it, which can split modes, and where it makes two kinds of one named point, the softer is listed.", "The LO–TO splitting is from Born charges and ε∞ found by perturbation theory with PBEsol+U, on the crystal as relaxed in PBEsol+U, with a U of 7 eV on Cu and 3.5 eV on Ru, so the longitudinal modes and the highest frequency are less sure than the rest.", "The optical frequencies at Γ are without the shift of the longitudinal modes.", "The sums over the modes are given whether or not the crystal survives to each temperature, and leave out anharmonicity, thermal expansion and the spins' part.", "An instability between the calculated wavevectors could be missed, as could a weak one to a uniform strain.", "The Debye temperature is that of a Debye spectrum with the same mean frequency, and can lie far from the usual one, which rests on the sound waves.", "The dispersion's lines are in the reciprocal axes of the conventional cell, and run from Γ up to the wave that doubles the primitive cell. A point with * is interpolated, which is least sure for the lowest branches, and can make a real mode imaginary. At ζ = 0 the longitudinal modes have their shift for that direction. The moments make some equivalent directions unlike. Each line is only one of those, and its indices don't say which.", "Wavevectors q are in the reciprocal axes of the conventional cell. After ≡ comes the shortest equivalent one.", "The remaining notes are on the crystal's structure and ground state.", "r²SCAN can choose the wrong magnetic order, or give one to a crystal that really has none."], "caution": "Some of these results are doubtful; see the notes after them.", "structure": {"cell": {"a": 7.013, "b": 11.051, "c": 6.851}, "sites": [["Cu", "4c", 0.25, 0.25, 0.25], ["Ru", "4a", 0, 0, 0], ["F", "4e", 0, 0.25, 0.3334], ["F", "8h", 0, 0.0315, 0.7361], ["F", "16j", 0.1894, 0.1193, 0.0385]], "relaxed_in": "r²SCAN", "starting_structure": "a guess, made by putting other elements into another crystal's structure, and relaxing or resizing it with learned potentials"}, "values": {"has_imaginary_modes": null, "highest_frequency_cm-1": 740, "optical_frequencies_at_gamma_cm-1": [53, 56, 63, 66, 71, 83, 91, 114, 117, 141, 144, 146, 152, 159, 164, 176, 194, 198, 207, 222, 223, 230, 232, 233, 246, 247, 257, 274, 275, 280, 284, 311, 312, 313, 327, 327, 414, 505, 526, 566, 586, 586, 591, 599, 604, 610, 616, 655, 655, 699, 710], "highest_longitudinal_frequency_at_gamma_cm-1": 740, "frequencies_at_zone_boundary_cm-1": {"q = (0, 0, 1) ≡ (0, 1, 0)": [15, 28, 49, 51, 53, 57, 66, 73, 77, 84, 106, 126, 128, 139, 139, 143, 184, 184, 193, 193, 195, 213, 218, 223, 224, 246, 248, 248, 255, 262, 267, 274, 282, 285, 291, 308, 309, 315, 325, 415, 529, 535, 545, 549, 552, 584, 592, 608, 648, 654, 656, 666, 697, 714], "q = (0, 1/2, 1/2)": [24, 40, 43, 49, 56, 61, 65, 69, 78, 97, 114, 122, 132, 138, 141, 146, 160, 187, 187, 193, 201, 205, 217, 228, 231, 235, 241, 242, 249, 265, 275, 279, 283, 287, 293, 308, 314, 321, 328, 415, 513, 539, 548, 565, 583, 590, 606, 614, 624, 630, 654, 655, 724, 725], "q = (1/2, 0, 1/2)": [24, 36, 42, 49, 53, 53, 67, 71, 78, 92, 110, 121, 130, 146, 146, 164, 174, 180, 185, 190, 194, 205, 207, 220, 231, 238, 241, 248, 266, 270, 272, 281, 289, 294, 306, 308, 312, 327, 336, 336, 522, 536, 555, 575, 575, 579, 590, 609, 624, 653, 655, 658, 718, 727], "q = (1/2, 1/2, 0)": [41, 41, 52, 52, 56, 56, 71, 71, 81, 81, 116, 116, 139, 139, 153, 153, 179, 179, 186, 186, 197, 197, 218, 218, 232, 232, 250, 250, 260, 260, 280, 280, 291, 291, 303, 303, 327, 327, 335, 335, 530, 530, 572, 572, 579, 579, 601, 601, 648, 648, 659, 659, 705, 705]}, "dispersion_cm-1": {"(ζ, 0, 0)": {"ζ = 0": [0, 0, 0, 53, 56, 63, 66, 71, 83, 91, 114, 117, 141, 146, 152, 157, 159, 165, 176, 195, 198, 207, 222, 223, 230, 232, 242, 246, 247, 257, 274, 275, 280, 284, 311, 312, 313, 327, 327, 414, 505, 526, 566, 586, 591, 595, 604, 610, 616, 655, 655, 686, 699, 710], "ζ = 1/2*": [32, 37, 43, 45, 51, 57, 61, 74, 82, 92, 110, 123, 124, 137, 158, 158, 179, 185, 189, 189, 193, 197, 214, 222, 229, 239, 246, 252, 256, 269, 273, 279, 281, 300, 307, 309, 319, 319, 336, 337, 516, 554, 568, 571, 574, 577, 583, 603, 653, 655, 658, 669, 704, 706], "ζ = 1": [15, 28, 49, 51, 53, 57, 66, 73, 77, 84, 106, 126, 128, 139, 139, 143, 184, 184, 193, 193, 195, 213, 218, 223, 224, 246, 248, 248, 255, 262, 267, 274, 282, 285, 291, 308, 309, 315, 325, 415, 529, 535, 545, 549, 552, 584, 592, 608, 648, 654, 656, 666, 697, 714]}, "(0, ζ, 0)": {"ζ = 0": [0, 0, 0, 56, 56, 63, 66, 71, 83, 91, 114, 117, 141, 145, 146, 152, 159, 169, 176, 194, 207, 207, 223, 230, 232, 233, 246, 247, 257, 257, 274, 275, 280, 284, 311, 312, 316, 327, 333, 414, 505, 526, 566, 586, 590, 591, 604, 610, 615, 655, 655, 679, 699, 713], "ζ = 1/2*": [19, 33, 44, 48, 58, 59, 66, 73, 84, 96, 101, 122, 126, 138, 145, 160, 169, 179, 183, 190, 206, 209, 216, 227, 228, 239, 247, 251, 254, 256, 273, 277, 280, 290, 298, 309, 311, 321, 328, 415, 517, 529, 555, 567, 576, 585, 596, 610, 633, 655, 655, 673, 698, 713], "ζ = 1": [15, 28, 49, 51, 53, 57, 66, 73, 77, 84, 106, 126, 128, 139, 139, 143, 184, 184, 193, 193, 195, 213, 218, 223, 224, 246, 248, 248, 255, 262, 267, 274, 282, 285, 291, 308, 309, 315, 325, 415, 529, 535, 545, 549, 552, 584, 592, 608, 648, 654, 656, 666, 697, 714]}, "(0, 0, ζ)": {"ζ = 0": [0, 0, 0, 53, 56, 64, 66, 71, 83, 91, 114, 117, 141, 144, 146, 152, 159, 164, 176, 194, 198, 218, 222, 226, 230, 232, 233, 246, 247, 257, 274, 275, 280, 289, 311, 313, 319, 327, 336, 418, 505, 526, 566, 586, 586, 592, 599, 604, 616, 619, 655, 655, 710, 740], "ζ = 1/2*": [28, 37, 41, 49, 53, 55, 68, 68, 73, 99, 106, 112, 133, 139, 146, 156, 168, 182, 182, 191, 201, 215, 215, 219, 228, 237, 239, 240, 256, 267, 267, 273, 286, 292, 300, 309, 310, 322, 328, 416, 512, 530, 565, 572, 574, 584, 586, 606, 636, 642, 652, 658, 719, 730], "ζ = 1": [15, 28, 49, 51, 53, 57, 66, 73, 77, 84, 106, 126, 128, 139, 139, 143, 184, 184, 193, 193, 195, 213, 218, 223, 224, 246, 248, 248, 255, 262, 267, 274, 282, 285, 291, 308, 309, 315, 325, 415, 529, 535, 545, 549, 552, 584, 592, 608, 648, 654, 656, 666, 697, 714]}}, "density_of_states": {"bin_width_cm-1": 40, "percent_of_modes": [3, 13, 5, 8, 9, 10, 11, 10, 4, 1, 1, 0, 1, 4, 8, 3, 6, 3, 1]}, "mean_frequency_cm-1": 298, "mean_frequency_by_element_cm-1": {"Cu": 205, "Ru": 282, "F": 313}, "debye_temperature_of_the_mean_frequency_K": 571, "widest_gap_cm-1": 87, "branch_groups": [{"branches": 40, "range_cm-1": [0, 418], "kinetic_energy_percent": {"F": 75, "Cu": 14, "Ru": 11}}, {"branches": 12, "range_cm-1": [505, 688], "kinetic_energy_percent": {"F": 88}}, {"branches": 2, "range_cm-1": [697, 740], "kinetic_energy_percent": {"F": 71, "Ru": 29}}], "zero_point_energy_meV_per_atom": 55.4, "vibrational_free_energy_meV_per_atom": {"50 K": 55, "100 K": 52, "200 K": 37, "298 K": 14, "600 K": -93, "1000 K": -293}, "vibrational_entropy_J_per_K_mol_atoms": {"50 K": 3.5, "100 K": 8.9, "200 K": 18.5, "298 K": 26.0, "600 K": 41.5, "1000 K": 53.8}, "isochoric_heat_capacity_J_per_K_mol_atoms": {"50 K": 5.2, "100 K": 10.7, "200 K": 17.1, "298 K": 20.3, "600 K": 23.5, "1000 K": 24.4}, "isochoric_specific_heat_at_298_K_J_per_g_K": 0.614, "mean_on_site_force_constant_N_per_m": {"Cu": 223, "Ru": 838, "F": 157}, "rms_displacement_along_one_axis_at_298_K_Å": null, "rms_displacement_along_one_axis_at_0_K_Å": null, "rms_displacement_by_axis_at_298_K_Å": null}, "ground_state": {"method": "r²SCAN", "program": "dft", "energy_above_hull_meV_per_atom": 0, "magnetic_order": "antiferromagnetic"}, "notes_on_the_results": {"notes": ["The zone's boundary is listed only where a wave doubles the cell. The softest mode there has 55% of its kinetic energy on F and 45% on Ru, and moves the atoms mostly along c.", "A mode at Γ or on the zone's boundary is too soft, beside the calculation's noise, to be sure of its frequency or that it's real, so the displacements are unsettled and may be far off, and the sums at 50 to 200 K are less sure than the rest.", "The forces are those of its calculated antiferromagnetic order at 0 K.", "The remaining notes are on the crystal's structure and ground state.", "In its magnetic order, a distortion strains the crystal by up to 0.7% and shifts atoms by up to 0.03 Å, which is averaged out in the structure that is given.", "Without a U, the gap in r²SCAN of a compound with moments on an open d shell can be several times too narrow.", "The ground state leaves out spin–orbit coupling, which is strong on Ru, and can change or remove the moments, and with them the order and any gap."]}, "run_times": {"this_property": ["r²SCAN single point, 137 runs (spin-polarised): from 22 s (18 atoms, 128 k-points) to 1.9 min (36 atoms, 64 k-points) on 16 vCPUs, summing to 2.5 h.", "PBEsol+U single point, 4 runs (18 atoms, spin-polarised): from 14 s (24 k-points, light settings) to 17 s (32 k-points) on 4 vCPUs (AMD EPYC), summing to 60 s.", "PBEsol+U single point (18 atoms, 144 k-points, spin-polarised): 23 s on 16 vCPUs (AMD EPYC).", "PBEsol+U search for the lowest filling of the orbitals, 2 runs (18 atoms, spin-polarised, light settings): 13 s (2×2×2 k-mesh) and 16 s (16 k-points) on 4 vCPUs (AMD EPYC).", "PBEsol+U relaxation, 2 runs (18 atoms, spin-polarised): 11 s (48 k-points, 2 steps) and 19 s (32 k-points, 8 steps) on 16 vCPUs (AMD EPYC).", "PBEsol+U single point with band energies, 3 runs (18 atoms, 144 k-points, spin-polarised): from 19 s (bands at 17 k-points) to 34 s (bands at 117 k-points) on 16 vCPUs (AMD EPYC), summing to 87 s.", "PBEsol+U DFPT permittivity and Born charges with their ground state (18 atoms, 60 k-points, further k-points of its own for the field's response, spin-polarised): 68 s on 16 vCPUs (AMD EPYC).", "phonopy, phonon spectrum and thermal properties from given force constants (18 atoms): 7 s on 4 vCPUs (AMD EPYC).", "phonopy, phonon density of states from given force constants (18 atoms): 4 s on 4 vCPUs (AMD EPYC).", "phonopy, phonon dispersion from given force constants (18 atoms): 1 s on 4 vCPUs (AMD EPYC).", "Together these used 41 vCPU-hours."]}}